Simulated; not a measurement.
{"material": "C2/c BiO₂(100) on Cm InGa₃N₄(010) [wurtzite (11-20)]", "family": "junctions of semiconductors and insulators", "design": {"substrate": "InGa3N4", "film": "BiO2", "fit": 1}, "method": "One abrupt interface between two stoichiometric slabs in vacuum, at 0 K, with the film strained to the substrate. Indices are on the axes of each space group's standard setting. Each crystal was relaxed beforehand in r²SCAN+rVV10 in VASP. The learned potential PET-MAD ranked its faces and endings, and with D3 chose the arrangement, and but for magnetic metals and some other magnets set the film's thinning and inner displacements and each slab's far face, which DFT holds as they are. r²SCAN+rVV10 in our DFT code (PAW, 480 eV, dipole correction) relaxed up to 6 Å on each side of the interface, and the same atoms of each slab alone, for up to three pairs of endings. The values are those of the pair with the highest work of separation less the cost of its two cuts, which is the potential's less what the bare slabs gain in DFT. Band edges are those of the unstrained bulk crystals in HSE06, plus any spin–orbit shift from r²SCAN in VASP, lined up by the atoms' potentials in each slab's middle, and followed to the interface along any field there.", "check_against_measurements": {"summary": "The valence offsets were compared with published measurements on 103 pairs, whatever face was measured, and the conduction offsets on 40, many of them derived from measured gaps. They were 0.91 and 0.93 eV off (root mean square). Half of the valence offsets were within 0.38 eV, but 19 missed by over 1 eV, and the worst by 3.9 eV. Sorted afterwards, those with a face that is said to be made neutral by a partly filled plane, or with a warning of a field, did no better than predicting no change, and those with a gap of over 6 eV were about 1.2 eV off. The work and the dipole are unchecked. About a fifth of the library was added after this comparison: most of its magnets, ordered alloys and semimetals, every crystal of over 24 atoms, and those with Pr, Nd or a noble gas.", "properties": {"valence offset": {"bar": "missed, with a mean error in a change of 0.92 eV, against a bar of 0.35 and 1.76 for predicting no change", "least_change_taken_as_resolved": "0.95 eV"}, "conduction offset": {"bar": "missed, with a mean error in a change of 0.70 eV, against a bar of 0.35 and 1.42 for predicting no change", "least_change_taken_as_resolved": "0.95 eV"}}}, "known_limit": "Our DFT code often warns that a k-mesh, which is shifted off Γ, lacks the crystal's symmetry. For 107 bulk crystals with that warning, the HSE06 gaps were within 0.1 eV of VASP's. Its effect on the slabs is untested.", "warnings": ["InGa₃N₄ is a small ordered cell, which stands for a crystal whose mixed atoms are usually disordered. Its gap and band edges may differ from a random one's by a few tenths of an eV.", "Nothing tests how far the two crystals would react in time, or whether this interface could be grown. Other faces, endings or oxygen contents can give very different values."], "caution": "Some of these results are doubtful; see the notes after them.", "substrate": {"formula": "InGa3N4", "space_group": "Cm", "lattice_lengths_A": [12.058, 3.263, 5.677], "face": "(010)", "cells_in_the_ending": 1, "outer_planes_before_relaxing": "InGa₃N₄, InGa₃N₄ at 1.6 Å", "on_the_relaxed_bare_face": "each element's outermost atom lies at a depth of 0.0 Å for N, 0.1 Å for In and 0.4 Å for Ga", "hse06_gap_eV": 2.19, "r2scan_rvv10_gap_without_spin_orbit_coupling_eV": 1.36, "spin_orbit_coupling_included": true, "bare_ionisation_energy_eV": 6.17, "bare_electron_affinity_eV": 3.99}, "film": {"formula": "BiO2", "space_group": "C2/c", "lattice_lengths_A": [12.357, 5.165, 5.562], "face": "(100)", "cells_in_the_ending": 1, "outer_planes_before_relaxing": "Bi, O₂ at 1.1 Å, O₂ at 2.1 Å, Bi₂ at 2.9 Å (the cut goes through a plane of Bi₂, and leaves it partly filled, with Bi)", "on_the_relaxed_bare_face": "each element's outermost atom lies at a depth of 0.0 Å for Bi and 0.4 Å for O", "note": "The lattice lengths are the unstrained crystal's, and the bare levels the strained film's.", "hse06_gap_eV": 2.31, "r2scan_rvv10_gap_without_spin_orbit_coupling_eV": 1.63, "spin_orbit_coupling_included": true, "bare_ionisation_energy_eV": 6.44, "bare_electron_affinity_eV": 4.13}, "fit": "2 cells of BiO₂(100) on 1 of InGa₃N₄(010), with [001] along [001], in 60.5 Å² and 208 atoms; the film is strained by +3.3% and +2.0% in the plane and −1.6% along its normal", "values": {"valence_offset_eV": -1.46, "conduction_offset_eV": -1.34, "work_of_separation_J_per_m2": 1.13, "shortest_distance_across_A": 1.99, "interface_dipole_eV": -1.2, "alignment": "staggered (type II), with the lower conduction edge in BiO₂ and the higher valence edge in InGa₃N₄"}, "standard_errors": {}, "definitions": {"valence_offset_eV": "The film's valence edge less the substrate's.", "conduction_offset_eV": "The film's conduction edge less the substrate's.", "work_of_separation_J_per_m2": "The energy to part the interface into two relaxed slabs, with the film still strained.", "shortest_distance_across_A": "The shortest distance between an atom of the substrate and one of the film.", "interface_dipole_eV": "How far joining raises the film's levels against the substrate's, from where a common vacuum level puts them."}, "search": ["the learned potential PET-MAD, with D3's dispersion, relaxed 32 placings, and has a work of separation of 1.26 J/m² for this one", "InGa₃N₄ ends, before relaxing and in one cell of its face, in InGa₃N₄, InGa₃N₄ at 1.6 Å", "BiO₂ ends, before relaxing and in one cell of its face, in Bi, O₂ at 1.1 Å, O₂ at 2.1 Å, Bi₂ at 2.9 Å (the cut goes through a plane of Bi₂, and leaves it partly filled, with Bi)", "InGa₃N₄'s indices are on its ordered cell's axes, and its (010) is the (11-20) face of its parent wurtzite"], "other_endings": [], "bonding": "shortest distance across 1.99 Å (O–Ga, the film's atom first); contacts within 1.17 times their covalent radii and 0.7 Å of both atoms' shortest: O–Ga 5.0 per nm² at 1.99–2.06 Å, O–In 1.7 per nm² at 2.14 Å, Bi–N 3.3 per nm² at 2.26–2.28 Å", "structure": {"cell_A": [[5.677, 0.0, 0.0], [0.051, 10.665, 0.0], [0.0, 0.0, 60.48]], "symbols": "In Ga Ga Ga N N N N In Ga Ga Ga N N N N In Ga Ga Ga N N N N In Ga Ga Ga N N N N In Ga Ga Ga N N N N In Ga Ga Ga N N N N In Ga Ga Ga N N N N In Ga Ga Ga N N N N In Ga Ga Ga N N N N In Ga Ga Ga N N N N In Ga Ga Ga N N N N In Ga Ga Ga N N N N In Ga Ga Ga N N N N In Ga Ga Ga N N N N Bi O O O O Bi Bi O O O O Bi Bi O O O O Bi Bi O O O O Bi Bi O O O O Bi Bi O O O O Bi Bi O O O O Bi Bi O O O O Bi Bi O O O O Bi Bi O O O O Bi Bi O O O O Bi Bi O O O O Bi Bi O O O O Bi Bi O O O O Bi Bi O O O O Bi Bi O O O O Bi", "substrate_atoms": 112, "positions_from_the_learned_potential_A": [[2.76, 5.26, 7.99], [1.18, 2.55, 8.29], [2.64, 10.59, 8.26], [1.16, 7.87, 8.34], [2.9, 3.23, 8.05], [0.99, 0.77, 7.84], [2.8, 8.75, 8.18], [0.87, 6.09, 8.0], [5.63, 0.02, 9.51], [3.83, 8.04, 9.65], [5.7, 5.36, 9.58], [3.82, 2.66, 9.63], [5.69, 8.57, 9.71], [3.92, 6.1, 9.54], [0.02, 3.35, 9.64], [3.65, 0.7, 9.66], [2.88, 5.35, 11.24], [0.97, 2.7, 11.31], [2.79, 0.01, 11.3], [0.98, 7.96, 11.32], [2.87, 3.22, 11.29], [1.02, 0.77, 11.22], [2.85, 8.67, 11.3], [0.86, 6.0, 11.26], [0.0, 0.0, 12.9], [3.82, 8.04, 12.9], [5.67, 5.35, 12.9], [3.78, 2.62, 12.9], [0.04, 8.54, 12.9], [3.91, 6.12, 12.9], [5.66, 3.35, 12.9], [3.67, 0.67, 12.9], [2.87, 5.33, 14.53], [0.95, 2.71, 14.53], [2.81, 0.02, 14.53], [0.97, 7.96, 14.53], [2.86, 3.21, 14.53], [1.05, 0.78, 14.53], [2.85, 8.68, 14.53], [0.86, 6.0, 14.53], [0.0, 0.0, 16.17], [3.82, 8.04, 16.17], [5.67, 5.35, 16.17], [3.78, 2.62, 16.17], [0.04, 8.54, 16.17], [3.91, 6.12, 16.17], [5.66, 3.35, 16.17], [3.67, 0.67, 16.17], [2.87, 5.33, 17.8], [0.95, 2.71, 17.8], [2.81, 0.02, 17.8], [0.97, 7.96, 17.8], [2.86, 3.21, 17.8], [1.05, 0.78, 17.8], [2.85, 8.68, 17.8], [0.86, 6.0, 17.8], [0.0, 0.0, 19.43], [3.82, 8.04, 19.43], [5.67, 5.35, 19.43], [3.78, 2.62, 19.43], [0.04, 8.54, 19.43], [3.91, 6.12, 19.43], [5.66, 3.35, 19.43], [3.67, 0.67, 19.43], [2.87, 5.33, 21.06], [0.95, 2.71, 21.06], [2.81, 0.02, 21.06], [0.97, 7.96, 21.06], [2.86, 3.21, 21.06], [1.05, 0.78, 21.06], [2.85, 8.68, 21.06], [0.86, 6.0, 21.06], [0.0, 0.0, 22.69], [3.82, 8.04, 22.69], [5.67, 5.35, 22.69], [3.78, 2.62, 22.69], [0.04, 8.54, 22.69], [3.91, 6.12, 22.69], [5.66, 3.35, 22.69], [3.67, 0.67, 22.69], [2.87, 5.33, 24.32], [0.95, 2.71, 24.32], [2.81, 0.02, 24.32], [0.97, 7.96, 24.32], [2.86, 3.21, 24.32], [1.05, 0.78, 24.32], [2.85, 8.68, 24.32], [0.86, 6.0, 24.32], [0.01, 0.04, 26.03], [3.83, 8.05, 25.95], [5.67, 5.36, 25.98], [3.79, 2.64, 25.95], [5.72, 8.57, 25.87], [3.89, 6.11, 25.99], [5.66, 3.36, 25.88], [3.66, 0.68, 25.94], [2.86, 5.4, 27.74], [0.99, 2.71, 27.46], [2.83, 0.06, 27.64], [1.01, 7.99, 27.45], [2.85, 3.28, 27.54], [1.05, 0.79, 27.71], [2.87, 8.71, 27.58], [0.86, 6.04, 27.61], [5.58, 0.04, 29.41], [3.99, 8.03, 29.12], [5.52, 5.31, 29.19], [3.92, 2.65, 29.08], [0.06, 8.68, 28.92], [3.89, 6.19, 29.35], [5.64, 3.43, 28.89], [3.7, 0.81, 29.14], [0.74, 5.76, 52.64], [4.52, 4.82, 52.22], [1.55, 9.2, 52.13], [2.24, 6.51, 51.09], [5.35, 7.07, 51.16], [4.0, 5.49, 50.37], [1.23, 8.29, 50.32], [5.66, 4.49, 49.44], [2.91, 9.24, 49.48], [3.57, 6.45, 48.6], [0.75, 7.37, 48.53], [4.51, 8.12, 47.49], [1.64, 5.68, 47.46], [2.59, 7.34, 46.39], [5.43, 6.46, 46.4], [0.42, 9.27, 45.45], [3.23, 4.54, 45.44], [2.09, 8.23, 44.59], [4.91, 5.56, 44.59], [3.76, 7.2, 43.73], [0.92, 6.58, 43.74], [1.59, 9.12, 42.78], [4.4, 4.68, 42.79], [2.5, 5.45, 41.72], [5.33, 8.35, 41.7], [0.58, 4.68, 40.63], [3.44, 9.12, 40.63], [4.08, 6.6, 39.69], [1.24, 7.2, 39.68], [0.07, 5.56, 38.83], [2.92, 8.23, 38.83], [1.74, 4.53, 37.97], [4.61, 9.25, 37.98], [5.25, 6.45, 37.02], [2.41, 7.35, 37.02], [0.51, 8.12, 35.96], [3.31, 5.68, 35.93], [4.28, 7.34, 34.81], [1.35, 6.29, 34.93], [2.11, 9.2, 33.83], [4.81, 4.55, 33.64], [3.81, 8.26, 32.98], [0.89, 5.56, 33.05], [5.61, 7.34, 32.31], [2.61, 6.61, 32.39], [3.43, 8.8, 30.88], [0.74, 4.96, 30.96], [1.36, 7.88, 30.68], [0.72, 0.43, 52.64], [4.55, 10.16, 52.22], [1.53, 3.87, 52.13], [2.21, 1.18, 51.09], [5.32, 1.74, 51.16], [3.98, 0.16, 50.37], [1.2, 2.96, 50.32], [5.68, 9.82, 49.44], [2.89, 3.9, 49.48], [3.55, 1.12, 48.6], [0.73, 2.04, 48.53], [4.49, 2.78, 47.49], [1.62, 0.35, 47.46], [2.57, 2.01, 46.39], [5.4, 1.12, 46.4], [0.39, 3.94, 45.45], [3.26, 9.87, 45.44], [2.06, 2.9, 44.59], [4.89, 0.23, 44.59], [3.73, 1.87, 43.73], [0.9, 1.25, 43.74], [1.56, 3.78, 42.78], [4.43, 10.01, 42.79], [2.47, 0.12, 41.72], [5.3, 3.01, 41.7], [0.6, 10.01, 40.63], [3.41, 3.79, 40.63], [4.06, 1.27, 39.69], [1.22, 1.87, 39.68], [0.04, 0.23, 38.83], [2.9, 2.9, 38.83], [1.77, 9.86, 37.97], [4.58, 3.92, 37.98], [5.22, 1.12, 37.02], [2.39, 2.01, 37.02], [0.48, 2.78, 35.96], [3.29, 0.35, 35.93], [4.21, 2.06, 34.82], [1.36, 1.06, 34.9], [1.9, 3.73, 33.34], [4.91, 9.91, 33.8], [3.78, 2.81, 32.92], [0.94, 0.17, 33.08], [5.5, 1.82, 32.19], [2.6, 1.17, 32.3], [3.47, 3.43, 30.83], [0.78, 9.92, 31.22], [1.27, 2.86, 30.76]], "relaxed_positions_A": [[2.76, 5.26, 7.99], [1.18, 2.55, 8.29], [2.64, 10.59, 8.26], [1.16, 7.87, 8.34], [2.9, 3.23, 8.05], [0.99, 0.77, 7.84], [2.8, 8.75, 8.18], [0.87, 6.09, 8.0], [5.63, 0.02, 9.51], [3.83, 8.04, 9.65], [5.7, 5.36, 9.58], [3.82, 2.66, 9.63], [5.69, 8.57, 9.71], [3.92, 6.1, 9.54], [0.02, 3.35, 9.64], [3.65, 0.7, 9.66], [2.88, 5.35, 11.24], [0.97, 2.7, 11.31], [2.79, 0.01, 11.3], [0.98, 7.96, 11.32], [2.87, 3.22, 11.29], [1.02, 0.77, 11.22], [2.85, 8.67, 11.3], [0.86, 6.0, 11.26], [0.0, 0.0, 12.9], [3.82, 8.04, 12.9], [5.67, 5.35, 12.9], [3.78, 2.62, 12.9], [0.04, 8.54, 12.9], [3.91, 6.12, 12.9], [5.66, 3.35, 12.9], [3.67, 0.67, 12.9], [2.87, 5.33, 14.53], [0.95, 2.71, 14.53], [2.81, 0.02, 14.53], [0.97, 7.96, 14.53], [2.86, 3.21, 14.53], [1.05, 0.78, 14.53], [2.85, 8.68, 14.53], [0.86, 6.0, 14.53], [0.0, 0.0, 16.17], [3.82, 8.04, 16.17], [5.67, 5.35, 16.17], [3.78, 2.62, 16.17], [0.04, 8.54, 16.17], [3.91, 6.12, 16.17], [5.66, 3.35, 16.17], [3.67, 0.67, 16.17], [2.87, 5.33, 17.8], [0.95, 2.71, 17.8], [2.81, 0.02, 17.8], [0.97, 7.96, 17.8], [2.86, 3.21, 17.8], [1.05, 0.78, 17.8], [2.85, 8.68, 17.8], [0.86, 6.0, 17.8], [0.0, 0.0, 19.43], [3.82, 8.04, 19.43], [5.67, 5.35, 19.43], [3.78, 2.62, 19.43], [0.04, 8.54, 19.43], [3.91, 6.12, 19.43], [5.66, 3.35, 19.43], [3.67, 0.67, 19.43], [2.87, 5.33, 21.06], [0.95, 2.71, 21.06], [2.81, 0.02, 21.06], [0.97, 7.96, 21.06], [2.86, 3.21, 21.06], [1.05, 0.78, 21.06], [2.85, 8.68, 21.06], [0.86, 6.0, 21.06], [0.0, 0.0, 22.69], [3.82, 8.04, 22.69], [5.67, 5.35, 22.69], [3.78, 2.62, 22.69], [0.04, 8.54, 22.69], [3.91, 6.12, 22.69], [5.66, 3.35, 22.69], [3.67, 0.67, 22.69], [2.87, 5.33, 24.32], [0.95, 2.71, 24.32], [2.81, 0.02, 24.32], [0.97, 7.96, 24.32], [2.86, 3.21, 24.32], [1.05, 0.78, 24.32], [2.85, 8.68, 24.32], [0.86, 6.0, 24.32], [0.01, 0.03, 26.02], [3.83, 8.04, 25.94], [5.67, 5.36, 25.96], [3.78, 2.63, 25.94], [5.71, 8.57, 25.88], [3.89, 6.11, 26.0], [5.66, 3.35, 25.89], [3.66, 0.68, 25.95], [2.86, 5.39, 27.72], [0.98, 2.7, 27.44], [2.83, 0.05, 27.64], [1.0, 7.98, 27.44], [2.84, 3.27, 27.56], [1.04, 0.79, 27.72], [2.87, 8.69, 27.59], [0.85, 6.03, 27.62], [5.57, 0.02, 29.38], [3.98, 8.02, 29.13], [5.52, 5.29, 29.17], [3.9, 2.63, 29.08], [0.06, 8.64, 28.95], [3.9, 6.17, 29.36], [5.64, 3.41, 28.91], [3.69, 0.79, 29.15], [0.74, 5.78, 52.59], [4.52, 4.84, 52.17], [1.55, 9.22, 52.07], [2.23, 6.53, 51.04], [5.35, 7.09, 51.1], [4.0, 5.51, 50.32], [1.23, 8.31, 50.27], [5.65, 4.51, 49.38], [2.91, 9.26, 49.42], [3.57, 6.47, 48.54], [0.75, 7.39, 48.48], [4.51, 8.14, 47.43], [1.64, 5.7, 47.41], [2.59, 7.36, 46.34], [5.43, 6.48, 46.34], [0.42, 9.29, 45.4], [3.23, 4.56, 45.39], [2.08, 8.25, 44.54], [4.91, 5.58, 44.54], [3.75, 7.22, 43.68], [0.92, 6.6, 43.69], [1.58, 9.14, 42.73], [4.4, 4.7, 42.73], [2.49, 5.47, 41.67], [5.33, 8.37, 41.64], [0.57, 4.7, 40.57], [3.44, 9.14, 40.57], [4.08, 6.62, 39.63], [1.24, 7.22, 39.62], [0.07, 5.58, 38.77], [2.92, 8.25, 38.77], [1.74, 4.55, 37.91], [4.6, 9.27, 37.92], [5.24, 6.47, 36.96], [2.41, 7.37, 36.96], [0.5, 8.14, 35.9], [3.31, 5.7, 35.87], [4.28, 7.36, 34.8], [1.35, 6.34, 34.91], [2.14, 9.23, 33.85], [4.89, 4.52, 33.7], [3.81, 8.26, 32.95], [0.92, 5.55, 33.03], [5.61, 7.32, 32.31], [2.64, 6.58, 32.4], [3.45, 8.82, 30.89], [0.72, 4.9, 30.99], [1.33, 7.89, 30.66], [0.71, 0.45, 52.59], [4.55, 10.18, 52.17], [1.53, 3.89, 52.07], [2.21, 1.2, 51.04], [5.32, 1.76, 51.1], [3.98, 0.18, 50.32], [1.2, 2.98, 50.27], [5.68, 9.84, 49.38], [2.88, 3.92, 49.42], [3.54, 1.14, 48.54], [0.72, 2.06, 48.48], [4.48, 2.8, 47.43], [1.61, 0.37, 47.41], [2.56, 2.03, 46.34], [5.4, 1.14, 46.34], [0.39, 3.96, 45.4], [3.26, 9.89, 45.39], [2.06, 2.92, 44.54], [4.88, 0.25, 44.54], [3.73, 1.89, 43.68], [0.89, 1.27, 43.69], [1.56, 3.8, 42.73], [4.42, 10.03, 42.73], [2.47, 0.14, 41.67], [5.3, 3.03, 41.64], [0.6, 10.03, 40.57], [3.41, 3.81, 40.57], [4.05, 1.29, 39.63], [1.21, 1.89, 39.62], [0.04, 0.25, 38.77], [2.89, 2.92, 38.77], [1.76, 9.89, 37.91], [4.58, 3.94, 37.92], [5.22, 1.14, 36.96], [2.38, 2.03, 36.96], [0.48, 2.8, 35.9], [3.29, 0.37, 35.87], [4.23, 2.06, 34.8], [1.35, 1.07, 34.89], [1.99, 3.8, 33.55], [4.95, 9.88, 33.82], [3.77, 2.85, 32.9], [0.94, 0.18, 33.07], [5.52, 1.86, 32.22], [2.62, 1.17, 32.32], [3.47, 3.45, 30.84], [0.77, 9.94, 31.21], [1.24, 2.81, 30.69]], "largest_force_eV_per_A": 0.039}, "notes_on_the_results": {"warnings": ["BiO₂'s bare levels, and so the dipole, are those of its partly filled plane, and may be far from a real surface's. So may the line-up, where the crystals hardly bond."]}, "run_times": ["structure search with the learned potential PET-MAD and D3 (208 atoms): 810 s on 16 vCPUs (AMD EPYC).", "r²SCAN+rVV10 potentials and edges of a bulk crystal in our DFT code, 2 runs (8 to 12 atoms): 13 to 20 s each on 16 vCPUs (AMD EPYC).", "HSE06 band edges of a bulk crystal in our DFT code, 2 runs (8 to 12 atoms): 9 to 13 s each on 16 vCPUs (AMD EPYC, Intel Xeon).", "r²SCAN+rVV10 relaxation of a slab in our DFT code, 3 runs (96 to 208 atoms): 84 to 931 s each on 16 vCPUs (AMD EPYC, Intel Xeon).", "r²SCAN+rVV10 single point of a slab in our DFT code, 3 runs (96 to 208 atoms): 54 to 313 s each on 16 vCPUs (AMD EPYC, Intel Xeon)."]}